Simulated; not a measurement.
{"subject": "Diffusion of Nb in place of Al, with one Al vacancy, along the Σ3 (111)[1-10] symmetric tilt boundary of IrAl (CsCl type)", "series": ["Vacancies, alone or with a guest, diffusing along the Σ3 (111)[1-10] symmetric tilt boundary of IrAl (CsCl type), in which the moving element changes", "Diffusion of Nb in place of Al, with one Al vacancy, along grain boundaries of IrAl (CsCl type), in which the boundary changes"], "method": "Plane-wave PAW r²SCAN, at a cutoff of 570 eV, with no spin–orbit coupling, zero-point energy, tunnelling or entropy. The periodic cell has 128 sites and one defect, 8.5 Å from its images. Its size is fixed, as are the atoms at its second boundary, 14.5 Å away. The perfect crystal's cell has 128 sites, and meshes that are about as dense. A learned potential proposed the defect's forms and the hops between them, some of several atoms at once, within about 4.5 Å of the boundary. An optimiser of ours then relaxed on r²SCAN's forces the forms that might be lowest, and the forms and saddles of the lowest routes, aiming at 0.03 eV/Å, on 6 k-points and with a Gaussian smearing of 0.25 eV. Those runs had no spin. It passed by those of the host's hops that the potential, corrected by the case's DFT results, put about 0.3 eV or more under their route's top. Hops in which atoms pass from site to site in a ring round the cell, or that take an antisite about half its width from the rest of the defect, were left out. Each relaxed hop was traced from end to end, in steps that move no atom by more than about 1 Å, so a short one may have no points but its ends and its top. No frequencies were calculated. Each energy is a single point on 32 k-points, with a search for lower electronic states, extrapolated from a smearing of 0.15 eV. There the program solves a few k-points and interpolates to the rest, and the search's trials take a coarser mesh. The other methods are such single points on r²SCAN's deciding structures, on 32 k-points, scaled to their own volume of IrAl: PBEsol (330 eV, lengths × 0.9984) and RPBE (330 eV, lengths × 1.0128). Lengths, charges and moments are r²SCAN's. A route is a chain of hops that carries Nb on without end, at least partly along the named direction, and its migration barrier is its highest point over that defect's lowest form. A guest and its vacancy or extra atom travel together, within about half the cell's width, so routes on which they part are left out. Of the host's atoms only Al was sent from site to site, so forms and routes with antisites weren't sought, though any that turned up count. They could raise or lower the barrier. Each migration barrier counts from the lowest state in its own cell, so where the boundary binds the mover it can have a higher one than the crystal and still carry more.", "known_errors": "In random cases without a gap, a second search, twice as hard and on another potential, changed the easiest direction's value by 0.03 eV on average (2% of the mean value), and by over 0.1 eV in 4 of 32, and the other direction's by 0.02 eV on average (1% of the mean value), and by over 0.1 eV in 3 of 32. In tests, mostly of metals' grain boundaries, a new search in a cell of about twice the area changed the easiest direction's value by 0.15 eV on average (8% of the mean value), and by over 0.1 eV in 7 of 12, and the other direction's by 0.13 eV on average (6% of the mean value), and by over 0.1 eV in 3 of 11. One ordered boundary or interface at 0 K isn't a real one, which is more disordered and has many routes. Perfect IrAl is barely stable against vacancies, and in r²SCAN slightly unstable. ", "lab_check": "Too few measurements could be compared to pass or fail our migration barriers in conducting compounds. The mean error of r²SCAN was 1.56 eV for 3 loosely measured activation energies of guests in films of TiN (205% of their size, with all of ours too high). Such measurements disagree widely, and a film may have open gaps between its grains.", "clean_boundary": {"method": "r²SCAN", "crystal": "CsCl type", "sigma": 3, "disorientation_deg": 60.0, "energy_J_m2": 1.556, "excess_volume_A": 0.63, "work_of_separation_J_m2": 3.53, "roomiest_hole_radius_A": 2.11, "roomiest_hole_radius_in_the_bulk_A": 1.67, "repeat_in_coincidence_cells": 1, "found_by": "A search of 949 trials on interatomic potentials, ranked by the learned PET-MAD, varied the grains' slide, the boundary's number of atoms and its repeat, at the crystal's composition. r²SCAN relaxed the lowest candidates, and this is the lowest of those that ended soundly, or the simplest that ties with it."}, "in_the_perfect_crystal": [{"defect": "Nb in place of Al, with one Al vacancy", "searched": {"PET-MAD": {"starts": 20, "forms": 5, "paths": 5}, "r²SCAN": {"forms": 4, "paths": 1}}, "forms": [{"form": "A", "Nb": {"neighbours_A": {"Ir": [2.59, 2.59, 2.59, 2.59, 2.66, 2.67, 2.67, 2.67], "Al": [3.01, 3.01, 3.01, 3.01, 3.09]}, "next_atom_beyond_those_A": 4.16, "Voronoi_volume_A3": 14.2, "from_the_nearest_Al_site_A": 0.08, "Bader_charge_e": 1.6}, "emptiest_Al_site_before_it_was_emptied": {"neighbours_A": {"Ir": [2.59, 2.59, 2.59, 2.59, 2.59, 2.59, 2.59, 2.59], "Al": [2.99, 2.99, 2.99, 2.99, 2.99, 2.99]}, "next_atom_beyond_those_A": 4.23, "Voronoi_volume_A3": 13.4}, "nearest_atom_to_that_site_now_A": 2.6, "Nb_to_that_A": 2.92, "over_the_lowest_form_eV": {"r²SCAN": 0.0}}], "main_hops": [{"hop": 1, "between_forms": ["A", "A"], "atoms_that_move_A": [["Nb", 2.84]], "Nb_at_the_top": {"neighbours_A": {"Ir": [2.41, 2.42, 2.42, 2.42]}, "next_atom_beyond_those_A": 3.31, "Voronoi_volume_A3": 18.3, "Bader_charge_e": 1.53}, "top_over_its_two_ends_eV": {"r²SCAN": [3.89, 3.89]}, "top_over_the_lowest_form_eV": {"r²SCAN": 3.89}}], "lowest_route_in_any_direction": {"hops_in_a_repeat": 5, "repeat_A": 2.99, "highest_hop": 1, "migration_barrier_eV": {"r²SCAN": 3.89, "PBEsol": 3.8, "RPBE": 3.49}}}], "at_the_boundary": [{"defect": "Nb in place of Al, with one Al vacancy", "searched": {"PET-MAD": {"starts": 47, "forms": 33, "paths": 43}, "r²SCAN": {"forms": 5, "paths": 2}}, "forms": [{"form": "A", "Nb": {"height_A": 0.12, "neighbours_A": {"Ir": [2.69, 2.69, 2.69, 2.81, 2.81, 2.81, 2.88, 3.06], "Al": [3.1, 3.1, 3.1, 3.2, 3.2, 3.2]}, "next_atom_beyond_those_A": 4.23, "Voronoi_volume_A3": 17.4, "from_the_nearest_Al_site_A": 0.12, "Bader_charge_e": 1.6}, "emptiest_Al_site_before_it_was_emptied": {"height_A": 1.96, "neighbours_A": {"Ir": [2.53, 2.53, 2.53, 2.65, 2.65, 2.65, 2.7], "Al": [3.05, 3.05, 3.05, 3.13, 3.13, 3.13]}, "next_atom_beyond_those_A": 3.92, "Voronoi_volume_A3": 15.2}, "nearest_atom_to_that_site_now_A": 2.56, "Nb_to_that_A": 5.22, "over_the_lowest_form_eV": {"r²SCAN": 0.0}}, {"form": "B", "Nb": {"height_A": 0.08, "neighbours_A": {"Ir": [2.73, 2.73, 2.73, 2.76, 2.79, 2.79, 2.9, 3.02], "Al": [3.13, 3.13, 3.17, 3.17, 3.17, 3.19]}, "next_atom_beyond_those_A": 4.22, "Voronoi_volume_A3": 17.5, "from_the_nearest_Al_site_A": 0.08, "Bader_charge_e": 1.57}, "emptiest_Al_site_before_it_was_emptied": {"height_A": 3.79, "neighbours_A": {"Ir": [2.5, 2.58, 2.58, 2.58, 2.59, 2.6, 2.6, 2.6], "Al": [2.98, 2.98, 2.98, 3.05, 3.05, 3.05]}, "next_atom_beyond_those_A": 4.22, "Voronoi_volume_A3": 13.3}, "nearest_atom_to_that_site_now_A": 2.43, "Nb_to_that_A": 4.44, "over_the_lowest_form_eV": {"r²SCAN": 0.01}}, {"form": "C", "Nb": {"height_A": 0.06, "neighbours_A": {"Ir": [2.73, 2.73, 2.73, 2.77, 2.77, 2.78, 2.88, 3.01], "Al": [3.14, 3.14, 3.16, 3.17, 3.17]}, "next_atom_beyond_those_A": 4.2, "Voronoi_volume_A3": 18.1, "from_the_nearest_Al_site_A": 0.06, "Bader_charge_e": 1.55}, "emptiest_Al_site_before_it_was_emptied": {"height_A": 1.96, "neighbours_A": {"Ir": [2.53, 2.53, 2.53, 2.65, 2.65, 2.65, 2.7], "Al": [3.05, 3.05, 3.05, 3.13, 3.13, 3.13]}, "next_atom_beyond_those_A": 3.92, "Voronoi_volume_A3": 15.2}, "nearest_atom_to_that_site_now_A": 2.57, "Nb_to_that_A": 3.09, "over_the_lowest_form_eV": {"r²SCAN": 0.25}}, {"form": "D", "Nb": {"height_A": 1.8, "neighbours_A": {"Ir": [2.56, 2.56, 2.56, 2.69, 2.76, 2.76, 2.83], "Al": [3.1, 3.1, 3.12, 3.13, 3.2]}, "next_atom_beyond_those_A": 3.73, "Voronoi_volume_A3": 17.0, "from_the_nearest_Al_site_A": 0.18, "Bader_charge_e": 1.58}, "emptiest_Al_site_before_it_was_emptied": {"height_A": 0.0, "neighbours_A": {"Ir": [2.76, 2.76, 2.76, 2.76, 2.76, 2.76, 2.97, 2.97], "Al": [3.13, 3.13, 3.13, 3.13, 3.13, 3.13]}, "next_atom_beyond_those_A": 4.23, "Voronoi_volume_A3": 17.4}, "nearest_atom_to_that_site_now_A": 2.79, "Nb_to_that_A": 2.98, "over_the_lowest_form_eV": {"r²SCAN": 1.19}}], "main_hops": [{"hop": 1, "between_forms": ["one that isn't listed", "D"], "atoms_that_move_A": [["Al", 3.07]], "Al_at_the_top": {"height_A": 0.73, "neighbours_A": {"Ir": [2.41, 2.41]}, "next_atom_beyond_those_A": 2.68, "Voronoi_volume_A3": 20.1, "Bader_charge_e": 1.91}, "top_over_the_lowest_form_eV": {"r²SCAN": 2.12}}, {"hop": 2, "between_forms": ["C", "D"], "atoms_that_move_A": [["Nb", 2.94]], "Nb_at_the_top": {"height_A": 0.39, "neighbours_A": {"Ir": [2.52, 2.52, 2.69, 2.69, 2.8], "Al": [2.79]}, "next_atom_beyond_those_A": 3.18, "Voronoi_volume_A3": 20.2, "Bader_charge_e": 1.47}, "top_over_its_two_ends_eV": {"r²SCAN": [2.01, 1.07]}, "top_over_the_lowest_form_eV": {"r²SCAN": 2.26}}], "lowest_route_along_[1-10]": {"hops_in_a_repeat": 8, "repeat_A": {"[1-10]": 2.12, "[11-2]": 3.67}, "highest_hop": 2, "migration_barrier_eV": {"r²SCAN": 2.26, "PBEsol": 2.28, "RPBE": 2.06}}, "lowest_route_along_[11-2]": {"hops_in_a_repeat": 8, "repeat_A": {"[1-10]": 2.12, "[11-2]": 3.67}, "highest_hop": 2, "migration_barrier_eV": {"r²SCAN": 2.26, "PBEsol": 2.28, "RPBE": 2.06}}}], "result": {"in the perfect crystal": {"migration_barrier_eV": {"r²SCAN": 3.89, "PBEsol": 3.8, "RPBE": 3.49}}, "along [1-10]": {"migration_barrier_eV": {"r²SCAN": 2.26, "PBEsol": 2.28, "RPBE": 2.06}}, "along [11-2]": {"migration_barrier_eV": {"r²SCAN": 2.26, "PBEsol": 2.28, "RPBE": 2.06}}, "easiest_direction_less_the_perfect_crystal_eV": {"r²SCAN": -1.63, "PBEsol": -1.52, "RPBE": -1.43}, "with_the_segregation_energy_counted": {"about": "That difference plus the segregation energy is the change in the activation energy of the flux that this defect carries, while it's dilute and in equilibrium with the perfect crystal. A strongly bound one soon fills its sites, and then gains less. Another defect may carry more.", "easiest_direction_less_the_perfect_crystal_eV": {"r²SCAN": -2.21, "PBEsol": -2.04, "RPBE": -1.91}, "agreement": "The methods agree on the sign. In r²SCAN, PBEsol and RPBE that flux has a lower activation energy along the boundary. They span 0.30 eV, or 14% of the largest."}, "log10_rates": {"about": "The common logarithm of (kT/h) exp(−E/kT), per second, with that migration barrier as E. The prefactor is assumed, and entropies and correlation are left out, so it may be off by a few powers of ten. It's for a defect that is already there.", "at_100_C": {"easiest direction": {"r²SCAN": -17.6, "PBEsol": -17.9, "RPBE": -14.9, "spread": 3.0}, "perfect crystal": {"r²SCAN": -39.6, "PBEsol": -38.4, "RPBE": -34.2, "spread": 5.4}}, "at_400_C": {"easiest direction": {"r²SCAN": -3.8, "PBEsol": -3.9, "RPBE": -2.3, "spread": 1.6}, "perfect crystal": {"r²SCAN": -16.0, "PBEsol": -15.3, "RPBE": -13.0, "spread": 3.0}}}}, "structures": {"of": "Nb in place of Al, with one Al vacancy, at the boundary, relaxed in r²SCAN", "cell_A": [[8.4672, 0.0, 0.0], [4.2336, 7.3328, 0.0], [0.0, 0.0, 28.9184]], "boundary_at_z_A": 14.46, "symbols": "Ir Ir Ir Ir Ir Ir Ir Ir Al Al Al Al Al Al Al Al Al Al Al Al Ir Ir Ir Ir Ir Ir Ir Ir Ir Ir Ir Ir Ir Ir Ir Ir Ir Ir Ir Ir Ir Ir Ir Ir Ir Ir Ir Ir Ir Ir Ir Ir Ir Ir Ir Ir Ir Ir Ir Ir Ir Ir Ir Ir Ir Ir Ir Ir Ir Ir Ir Ir Ir Ir Ir Ir Al Al Al Al Al Al Al Al Al Al Al Al Al Al Al Al Al Al Al Al Al Al Al Al Al Al Al Al Al Al Al Al Al Al Al Al Al Al Al Al Al Al Al Al Al Al Al Al Al Al Nb", "lowest_form_A": [[3.18, 3.06, 1.29], [3.18, 3.06, 27.63], [5.29, 6.72, 1.29], [5.29, 6.72, 27.63], [7.41, 3.06, 1.29], [7.41, 3.06, 27.63], [9.53, 6.72, 1.29], [9.53, 6.72, 27.63], [3.18, 0.61, 0.0], [1.06, 1.83, 1.96], [1.06, 1.83, 26.96], [5.29, 4.28, 0.0], [3.18, 5.5, 1.96], [3.18, 5.5, 26.96], [7.41, 0.61, 0.0], [5.29, 1.83, 1.96], [5.29, 1.83, 26.96], [9.53, 4.28, 0.0], [7.41, 5.5, 1.96], [7.41, 5.5, 26.96], [3.18, 0.61, 2.97], [1.06, 1.83, 4.66], [3.18, 3.06, 6.37], [3.18, 0.62, 8.08], [1.07, 1.84, 9.79], [3.18, 3.06, 11.47], [3.18, 0.64, 13.16], [3.18, 0.62, 15.74], [3.18, 3.06, 17.4], [1.06, 1.84, 19.11], [3.18, 0.61, 20.83], [3.18, 3.06, 22.54], [1.06, 1.83, 24.25], [3.18, 0.61, 25.95], [5.29, 4.28, 2.97], [3.18, 5.5, 4.66], [5.3, 6.72, 6.38], [5.29, 4.28, 8.08], [3.18, 5.49, 9.79], [5.28, 6.73, 11.52], [5.27, 4.26, 13.16], [5.29, 4.28, 15.73], [5.3, 6.72, 17.42], [3.18, 5.5, 19.11], [5.3, 4.28, 20.83], [5.29, 6.72, 22.54], [3.18, 5.5, 24.25], [5.29, 4.28, 25.95], [7.41, 0.61, 2.97], [5.29, 1.83, 4.66], [7.41, 3.06, 6.38], [7.41, 0.61, 8.09], [5.29, 1.84, 9.79], [7.41, 3.04, 11.52], [7.42, 0.62, 13.22], [7.41, 0.61, 15.73], [7.41, 3.06, 17.42], [5.29, 1.84, 19.11], [7.41, 0.61, 20.83], [7.41, 3.06, 22.54], [5.29, 1.83, 24.25], [7.41, 0.61, 25.95], [9.52, 4.28, 2.97], [7.41, 5.5, 4.67], [9.53, 6.72, 6.38], [9.53, 4.28, 8.08], [7.41, 5.5, 9.81], [9.54, 6.73, 11.51], [9.55, 4.27, 13.16], [9.53, 4.28, 15.74], [9.52, 6.72, 17.42], [7.41, 5.5, 19.11], [9.53, 4.28, 20.83], [9.53, 6.72, 22.54], [7.41, 5.5, 24.25], [9.52, 4.28, 25.95], [3.18, 3.06, 3.78], [3.18, 0.61, 5.49], [1.06, 1.83, 7.23], [3.18, 3.06, 8.95], [3.18, 0.57, 10.68], [1.05, 1.83, 12.46], [1.06, 1.83, 16.41], [3.18, 0.62, 18.24], [3.18, 3.06, 19.94], [1.06, 1.83, 21.68], [3.18, 0.61, 23.42], [3.18, 3.06, 25.13], [5.29, 6.72, 3.79], [5.3, 4.28, 5.49], [3.18, 5.5, 7.23], [5.3, 6.72, 8.99], [5.33, 4.3, 10.68], [3.18, 5.52, 12.46], [5.37, 6.69, 14.4], [3.18, 5.51, 16.41], [5.29, 4.28, 18.24], [5.3, 6.72, 19.94], [3.18, 5.5, 21.68], [5.29, 4.28, 23.42], [5.29, 6.72, 25.13], [7.41, 3.06, 3.79], [7.41, 0.61, 5.5], [5.3, 1.83, 7.23], [7.41, 3.06, 8.99], [7.41, 0.61, 10.7], [5.31, 1.83, 12.46], [7.42, 3.14, 14.4], [5.3, 1.83, 16.41], [7.41, 0.61, 18.23], [7.41, 3.06, 19.94], [5.29, 1.83, 21.68], [7.41, 0.61, 23.42], [7.41, 3.06, 25.13], [9.53, 6.72, 3.79], [9.53, 4.28, 5.49], [7.41, 5.5, 7.26], [9.53, 6.72, 8.99], [9.49, 4.3, 10.68], [9.47, 6.69, 14.4], [7.41, 5.5, 16.4], [9.53, 4.28, 18.24], [9.53, 6.72, 19.94], [7.41, 5.5, 21.68], [9.53, 4.28, 23.42], [9.53, 6.72, 25.13], [3.18, 3.06, 14.34]], "top_of_the_easiest_route_A": [[3.18, 3.06, 1.29], [3.18, 3.06, 27.63], [5.29, 6.72, 1.29], [5.29, 6.72, 27.63], [7.41, 3.06, 1.29], [7.41, 3.06, 27.63], [9.53, 6.72, 1.29], [9.53, 6.72, 27.63], [3.18, 0.61, 0.0], [1.06, 1.83, 1.96], [1.06, 1.83, 26.96], [5.29, 4.28, 0.0], [3.18, 5.5, 1.96], [3.18, 5.5, 26.96], [7.41, 0.61, 0.0], [5.29, 1.83, 1.96], [5.29, 1.83, 26.96], [9.53, 4.28, 0.0], [7.41, 5.5, 1.96], [7.41, 5.5, 26.96], [3.18, 0.61, 2.97], [1.06, 1.84, 4.66], [3.18, 3.06, 6.37], [3.19, 0.62, 8.07], [1.07, 1.84, 9.79], [3.16, 3.04, 11.58], [3.31, 0.44, 13.12], [3.09, 0.6, 15.76], [3.17, 3.06, 17.42], [1.04, 1.83, 19.15], [3.17, 0.6, 20.84], [3.17, 3.05, 22.54], [1.05, 1.83, 24.26], [3.17, 0.61, 25.95], [5.3, 4.28, 2.97], [3.18, 5.5, 4.66], [5.3, 6.73, 6.37], [5.3, 4.28, 8.08], [3.2, 5.5, 9.78], [5.3, 6.72, 11.48], [5.27, 4.26, 13.22], [5.3, 4.28, 15.73], [5.26, 6.7, 17.45], [3.16, 5.49, 19.12], [5.28, 4.27, 20.84], [5.28, 6.72, 22.55], [3.17, 5.5, 24.26], [5.29, 4.28, 25.95], [7.41, 0.61, 2.97], [5.3, 1.84, 4.66], [7.42, 3.06, 6.37], [7.42, 0.62, 8.07], [5.3, 1.85, 9.78], [7.42, 3.06, 11.48], [7.53, 0.68, 13.16], [7.41, 0.61, 15.73], [7.38, 3.04, 17.45], [5.28, 1.82, 19.12], [7.4, 0.6, 20.84], [7.4, 3.05, 22.55], [5.29, 1.83, 24.26], [7.41, 0.61, 25.95], [9.53, 4.28, 2.97], [7.42, 5.5, 4.65], [9.54, 6.73, 6.36], [9.54, 4.29, 8.07], [7.43, 5.51, 9.77], [9.59, 6.76, 11.41], [9.45, 4.48, 13.12], [9.47, 4.21, 15.76], [9.52, 6.72, 17.39], [7.4, 5.5, 19.11], [9.52, 4.27, 20.84], [9.52, 6.72, 22.54], [7.4, 5.5, 24.26], [9.52, 4.28, 25.95], [3.18, 3.06, 3.79], [3.18, 0.62, 5.49], [1.07, 1.84, 7.25], [3.18, 3.06, 8.99], [3.17, 0.63, 10.66], [1.02, 1.81, 16.59], [3.17, 0.6, 18.25], [3.17, 3.05, 19.94], [1.05, 1.83, 21.71], [3.17, 0.61, 23.43], [3.17, 3.05, 25.13], [5.3, 6.73, 3.78], [5.3, 4.28, 5.49], [3.19, 5.5, 7.23], [5.31, 6.73, 8.97], [5.29, 4.28, 10.7], [3.18, 5.54, 12.5], [5.31, 6.72, 14.39], [3.15, 5.47, 16.37], [5.27, 4.27, 18.24], [5.28, 6.71, 19.96], [3.16, 5.5, 21.69], [5.29, 4.27, 23.43], [5.29, 6.72, 25.14], [7.41, 3.06, 3.78], [7.42, 0.62, 5.49], [5.3, 1.84, 7.23], [7.42, 3.06, 8.97], [7.46, 0.64, 10.68], [5.33, 1.82, 12.5], [7.42, 3.08, 14.39], [5.25, 1.83, 16.37], [7.38, 0.6, 18.24], [7.39, 3.05, 19.96], [5.28, 1.83, 21.69], [7.4, 0.61, 23.43], [7.4, 3.05, 25.14], [9.53, 6.72, 3.78], [9.53, 4.28, 5.49], [7.42, 5.5, 7.22], [9.54, 6.73, 8.95], [9.54, 4.26, 10.66], [7.3, 5.44, 12.4], [9.53, 6.73, 14.48], [7.38, 5.48, 16.39], [9.52, 4.28, 18.25], [9.52, 6.72, 19.94], [7.4, 5.5, 21.69], [9.52, 4.28, 23.43], [9.52, 6.72, 25.13], [2.04, 2.4, 14.07]]}, "run_times": ["search for forms and paths on the learned potential PET-MAD (127 atoms): 1,029 s on 16 vCPUs (AMD EPYC).", "force constants on the learned potential PET-MAD, from which DFT's optimiser starts, 4 runs (127 atoms): 26 to 95 s each on 8 vCPUs (Intel Xeon).", "r²SCAN relaxations of forms, paths and saddles in the DFT code, 5 runs (127 atoms): 11 to 48 s each on one H100.", "search for forms and paths on the learned potential PET-MAD, 7 runs (127 atoms): 3 to 136 s each on 8 vCPUs (AMD EPYC, Intel Xeon).", "r²SCAN single point, with a search for lower electronic states, in the DFT code, 8 runs (127 atoms): 37 to 52 s each on one H100.", "PBEsol stresses of the perfect crystal, for its lattice, in the DFT code (2 atoms): 8 s on 16 vCPUs (AMD EPYC).", "PBEsol single point, with a search for lower electronic states, in the DFT code, 5 runs (127 atoms): 18 to 20 s each on one H100.", "RPBE stresses of the perfect crystal, for its lattice, in the DFT code (2 atoms): 8 s on 16 vCPUs (AMD EPYC).", "RPBE single point, with a search for lower electronic states, in the DFT code, 5 runs (127 atoms): 19 to 21 s each on one H100.", "r²SCAN single point, with a search for lower electronic states, in the DFT code (128 atoms): 44 s on one H200.", "PBEsol single point, with a search for lower electronic states, in the DFT code (128 atoms): 16 s on one H200.", "RPBE single point, with a search for lower electronic states, in the DFT code (128 atoms): 17 s on one H200.", "r²SCAN relaxations of forms, paths and saddles in the DFT code, 4 runs (127 atoms): 278 to 744 s each on 8 vCPUs (AMD EPYC 9755).", "r²SCAN single point, with a search for lower electronic states, in the DFT code (128 atoms): 322 s on 16 vCPUs (AMD EPYC).", "PBEsol single point, with a search for lower electronic states, in the DFT code (128 atoms): 93 s on 16 vCPUs (AMD EPYC).", "RPBE single point, with a search for lower electronic states, in the DFT code (128 atoms): 83 s on 16 vCPUs (AMD EPYC)."]}